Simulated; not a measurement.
{"series": "Adsorption of SiMe3Cl on H-ended (100) faces, beyond DFT", "what_changes": "the semiconductor", "about": "These values are gathered from the members' own records, and the series may have further members that aren't given here. A pair of members is compared in the methods that have both. The methods disagree on it if two put it in opposite orders, each by more than any stated margin, and it's otherwise too close to tell if one is within that margin. Signs are counted likewise. A percentage is null where the mean size is within the margin. Agreement between methods doesn't show that they're right.", "quantities": [{"quantity": "adsorption energy, in eV", "methods_and_checks": ["Plane-wave PAW DFT, with one adsorbate in a periodic slab's cell. A learned potential proposed the poses, r²SCAN+rVV10 relaxed the best, and the other functionals took its lowest structure, which they relaxed again on metals and left as it was elsewhere, so another form may be lower in them. Each value is for the lowest structure found in which the adsorbate stays whole, counted from the clean slab and the free adsorbate, and is negative for binding. A member that reacted in every start, or in effect in its lowest structure, is missing. Reactions weren't searched for and no barrier was calculated, so a member with no remark on a lower product may be only metastable too. Members can also differ in their cell, as each one's coverage shows, and unlike surfaces in their slab's thickness and in how fully they're ended. The methods beyond DFT are single points on r²SCAN+rVV10's structures. The RPA takes the whole slab and PBEsol's orbitals, and rSE adds renormalised single excitations. A CCSD(T)-corrected value is RPA+rSE's on the slab, or failing that r²SCAN+rVV10's, plus CCSD(T)'s difference from it on a capped cluster."], "members": [{"member": "Si(100)-(2×1), with one H on each dimer atom", "note": "0.8 per nm²; no bond to the surface; in r²SCAN+rVV10 its class is unchecked against measurements; in CCSD(T) its class is unchecked against measurements", "CCSD(T)-corrected": -0.3, "RPA+rSE": -0.3, "RPA": -0.23, "r²SCAN+rVV10": -0.3, "rev-vdW-DF2": -0.31, "RPBE-D3": -0.3, "HSE06-D3": -0.41, "ωB97M-V": -0.38}, {"member": "Si₀.₅Ge₀.₅(100)-(2×1), with one H on each dimer atom", "note": "0.8 per nm²; no bond to the surface; in r²SCAN+rVV10 its class is unchecked against measurements; in RPA+rSE its class is unchecked against measurements", "RPA+rSE": -0.33, "RPA": -0.26, "r²SCAN+rVV10": -0.33, "rev-vdW-DF2": -0.32, "RPBE-D3": -0.34, "HSE06-D3": -0.45, "ωB97M-V": -0.41}], "agreement": {"margin": 0.05, "all methods": {"on_each_member's_sign": {"agree": 2, "disagree": 0}, "on_each_pair's_order": {"agree": 0, "disagree": 0, "too_close_to_tell": 1}}, "RPA against RPA+rSE": {"on_each_member's_sign": {"agree": 2, "disagree": 0}, "on_each_pair's_order": {"agree": 0, "disagree": 0, "too_close_to_tell": 1}, "mean_difference": 0.07, "mean_absolute_difference_as_percent_of_the_mean_size": 22.2, "mean_absolute_difference_in_changes_between_members_as_percent_of_their_mean_size": null}, "r²SCAN+rVV10 against RPA+rSE": {"on_each_member's_sign": {"agree": 2, "disagree": 0}, "on_each_pair's_order": {"agree": 0, "disagree": 0, "too_close_to_tell": 1}, "mean_difference": 0.0, "mean_absolute_difference_as_percent_of_the_mean_size": 0.0, "mean_absolute_difference_in_changes_between_members_as_percent_of_their_mean_size": null}, "rev-vdW-DF2 against RPA+rSE": {"on_each_member's_sign": {"agree": 2, "disagree": 0}, "on_each_pair's_order": {"agree": 0, "disagree": 0, "too_close_to_tell": 1}, "mean_difference": 0.0, "mean_absolute_difference_as_percent_of_the_mean_size": 3.2, "mean_absolute_difference_in_changes_between_members_as_percent_of_their_mean_size": null}, "RPBE-D3 against RPA+rSE": {"on_each_member's_sign": {"agree": 2, "disagree": 0}, "on_each_pair's_order": {"agree": 0, "disagree": 0, "too_close_to_tell": 1}, "mean_difference": -0.005, "mean_absolute_difference_as_percent_of_the_mean_size": 1.6, "mean_absolute_difference_in_changes_between_members_as_percent_of_their_mean_size": null}, "HSE06-D3 against RPA+rSE": {"on_each_member's_sign": {"agree": 2, "disagree": 0}, "on_each_pair's_order": {"agree": 0, "disagree": 0, "too_close_to_tell": 1}, "mean_difference": -0.115, "mean_absolute_difference_as_percent_of_the_mean_size": 36.5, "mean_absolute_difference_in_changes_between_members_as_percent_of_their_mean_size": null}, "ωB97M-V against RPA+rSE": {"on_each_member's_sign": {"agree": 2, "disagree": 0}, "on_each_pair's_order": {"agree": 0, "disagree": 0, "too_close_to_tell": 1}, "mean_difference": -0.08, "mean_absolute_difference_as_percent_of_the_mean_size": 25.4, "mean_absolute_difference_in_changes_between_members_as_percent_of_their_mean_size": null}}}]}